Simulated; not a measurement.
{"reaction": "SnCl4 + HI → SnCl3I + HCl", "what": "Protolysis in the gas: the I of HI takes the place of Cl on Sn, and that leaves with its H.", "about": "One reaction of two uncharged molecules in the gas. The first is a precursor for atomic layer or chemical vapour deposition, a fragment of one or the product of its earlier exchanges, and the other a co-reactant, etchant, by-product or radical that it may meet. Such reactions run where doses overlap, and are only analogues of those on a surface. The reaction was listed by rule, so the same pair may react faster in another way, and its molecules may never have been made. Each is taken as a monomer, though some, such as BH3 and many of Al's, dimerise. Formulas show which atoms are joined, and no multiple bonds.", "method": {"program": "PySCF 2.15.1, in Gaussian basis sets with density fitting. Elements beyond Kr have scalar-relativistic core potentials, and lighter ones no relativity.", "search": "The learned potential OrbMol-v2 searched each molecule's shapes, conformers and spins. It sought the path from random guesses with the bonds half made, and by drawing the free molecules together, and followed each saddle down on both sides. Isomers of one complex are taken to interconvert freely.", "structures": "The lowest few forms of each molecule and the lowest path's saddles were relaxed in ωB97X-D3(BJ), in def2-TZVP with def2-SVP on C and H. So were that path's intermediates, and the reactants' complex and the deepest one where the potential binds them by over 34 kJ/mol, in one whole spin. That functional also gave the harmonic vibrations (by finite differences), the dipoles, the Mayer bond orders and the Hirshfeld charges, whose free atoms are spherical, spin-restricted Hartree–Fock ones.", "energies": "Single points on those structures in def2-TZVPD, with no counterpoise correction. ωB97M-V is the main method, and each molecule has the spin that is lowest in it. Open shells are unrestricted, and so is a singlet saddle, pair's complex or molecule with a partly filled d shell, where ωB97X-D3(BJ) finds that lower. Those states were tested for stability only in that functional, from which the others start. The d⁰ molecules of Cr, Ru and Os were tested too, unless a doubt says otherwise, but are taken as open shells only where all four functionals prefer that by 8 kJ/mol or more, since exact exchange favours it. Other singlet molecules are restricted and untested. r²SCAN has no exact exchange, and usually puts barriers too low. Spin–orbit coupling is left out, but for the levels of free O, OH and halogen atoms, which are from separate first-order PBE0 runs in our DFT code.", "CCSD(T)": "On restricted Hartree–Fock orbitals with a frozen core, in def2-TZVPP, plus MP2's change on going to def2-QZVPP. It isn't extrapolated to a complete basis. Transition metals' outer s and p shells, and the d shells of Ga to Br and In to I, are correlated in these valence bases with no counterpoise correction, which overbinds their saddles and complexes (by up to 26 kJ/mol, or 39%, in a few tests in MP2).", "thermal_terms": "Ideal gases at 1 bar, of rigid rotors with unscaled harmonic vibrations, each in one conformer. The entropy of modes under about 100 cm⁻¹ is damped by Grimme's formula. All the methods share these terms.", "rates": "Transition-state theory from the free reactants over each saddle, with Eckart's tunnelling. That is in series with their meeting, as hard spheres 5 Å across, and with the products' parting, by detailed balance with such a meeting (or for a single product, with its falling apart at kT/h). They're forward rates, in the limit of high pressure, with any complex in a steady state. An error of 10 kJ/mol changes one eightfold at 300 °C. The shared entropies' error can be tenfold too, and isn't in the spread."}, "known_errors": ["Against measurements on small molecules, ωB97M-V missed three of our five marks. Its reaction enthalpies are off by 7 kJ/mol on average (8%) in 27 cases with no transition metal, which passed, and by 20 (24%) in 14 with one, which missed. Its 16 rates of abstraction are off threefold on average, which passed. Its 12 other rates are off twentyfold, and their changes between like cases by 106%, which missed. The worst are its only two of transition metals: Ti(NMe2)4 with NH3 is ten million times too slow, for no known reason, and Fe(CO)4 with H2, which changes spin, 20,000 times too fast. Its 20 activation energies are off by 7 kJ/mol (42%), which missed. In that order CCSD(T), which lacks that Ti case, is off by 6%, 16%, elevenfold, eightfold and 21%. Four more cases have no calculated rate. Nearly all the rates are of silanes and germanes, and none is of Mo, W, Ru, Rh or Ir, nor of an exchange between centres, a silylation, an addition to an oxo or a transfer of O.", "In 47 random cases with a rate, most of them small, a separate search from other random starts gave one over ten times higher in 1 (2%), by 300,000 times, and over ten times lower in 2.", "DFT refines only the potential's lowest saddle for a stage, unless that fails. "], "molecules": {"SnCl4": {"spin": "singlet", "reacting_bonds": ["Sn–Cl 2.28 Å, order 1.04"], "charges_e": ["Sn +0.56"], "dipole_D": 0.02, "symmetry_number": 12}, "HI": {"spin": "singlet", "reacting_bonds": ["H–I 1.61 Å, order 0.99"], "dipole_D": 0.51, "symmetry_number": 1}, "SnCl3I": {"spin": "singlet", "reacting_bonds": ["Sn–I 2.59 Å, order 1.11"], "charges_e": ["Sn +0.49"], "dipole_D": 1.53, "symmetry_number": 3}, "HCl": {"spin": "singlet", "reacting_bonds": ["H–Cl 1.28 Å, order 0.99"], "dipole_D": 1.26, "symmetry_number": 1}}, "reaction_enthalpy_at_298_K_kJ_mol": {"ωB97M-V": -21.2, "PW6B95-D3(BJ)": -25.3, "PBE0-D3(BJ)": -26.1, "r²SCAN-D4": -21.8, "CCSD(T)": -24.5, "range": "4.9 kJ/mol, 21% of their mean size", "signs": "agree"}, "of_which_zero_point_kJ_mol": 2.0, "reaction_entropy_at_298_K_J_mol_K": 8.2, "ωB97M-V_reaction_free_energy_at_1_bar_kJ_mol": {"100 °C": -24.1, "200 °C": -24.6, "300 °C": -25.1, "400 °C": -25.5}, "paths": [{"whole_spin": "singlet", "tries": 192, "path": "The lowest found. A lower one may exist.", "stages": [{"saddle_between": "the reactants' complex and the products' complex, by descents in DFT", "imaginary_mode_cm-1": "731i", "enthalpy_over_the_free_reactants_at_298_K_kJ_mol": {"ωB97M-V": 79.4, "PW6B95-D3(BJ)": 65.3, "PBE0-D3(BJ)": 53.8, "r²SCAN-D4": 49.9, "CCSD(T)": 76.0, "range": "29.5 kJ/mol, 45% of their mean size", "signs": "agree"}, "of_which_zero_point_kJ_mol": -2.5, "entropy_at_298_K_J_mol_K": -132.9, "parting": ["Sn–Cl 2.49 Å, order 0.65", "H–I 1.86 Å, order 0.51"], "forming": ["Sn–I 2.88 Å, order 0.66", "H–Cl 1.57 Å, order 0.43"], "other_bonds_between_the_two": ["Cl–I 3.28 Å, order 0.13"], "charge_on_the_first_reactants_atoms_e": -0.07, "structure_Å": "Sn 0.00 0.00 0.00; Cl 0.82 2.07 -0.52; Cl 1.86 -1.27 -0.54; Cl 0.23 -0.82 2.34; Cl -1.52 -0.99 -1.40; I -2.16 1.23 1.45; H -1.03 0.11 2.43"}]}], "rates": {"°C": [100, 200, 300, 400], "log10_rate_constant_cm3_per_molecule_and_s": {"ωB97M-V": [-24.4, -21.9, -20.3, -19.1], "PW6B95-D3(BJ)": [-22.4, -20.4, -19.0, -18.0], "PBE0-D3(BJ)": [-20.8, -19.1, -17.9, -17.1], "r²SCAN-D4": [-20.2, -18.7, -17.6, -16.8], "CCSD(T)": [-23.9, -21.5, -20.0, -18.8], "range": [4.2, 3.2, 2.7, 2.3]}, "ωB97M-V_log10_chance_per_collision": [-14.7, -12.3, -10.7, -9.6], "ωB97M-V_limited_at_300_°C_by": "a saddle", "ωB97M-V_tunnelling_factor_at_the_highest_saddle": [1.4, 1.2, 1.2, 1.1]}, "run_times": ["search over shapes, conformers and spins, with the learned potential OrbMol-v2, 4 runs (2 to 5 atoms): 7 to 22 s each on 4 vCPUs (AMD EPYC, Intel Xeon).", "ωB97X-D3(BJ) relaxations and vibrations, and single points in four functionals, in PySCF, 2 runs (5 atoms): 148 to 232 s each on 8 vCPUs (Intel Xeon).", "ωB97X-D3(BJ) relaxations and vibrations, and single points in four functionals, in PySCF, 2 runs (2 atoms): 8 to 11 s each on 4 vCPUs (AMD EPYC).", "search for a reaction's path, with the learned potential OrbMol-v2, 2 runs (7 atoms): 113 to 159 s each on 16 vCPUs (AMD EPYC, Intel Xeon).", "ωB97X-D3(BJ) saddle search and vibrations, and single points in four functionals, in PySCF (7 atoms): 1,063 s on 8 vCPUs (AMD EPYC).", "CCSD(T) in a triple-zeta basis, and MP2 in that and a quadruple-zeta one, in PySCF (7 atoms): 818 s on 16 vCPUs (AMD EPYC).", "CCSD(T) in a triple-zeta basis, and MP2 in that and a quadruple-zeta one, in PySCF, 2 runs (5 atoms): 290 to 615 s each on 8 vCPUs (AMD EPYC, Intel Xeon).", "CCSD(T) in a triple-zeta basis, and MP2 in that and a quadruple-zeta one, in PySCF, 2 runs (2 atoms): 4 to 5 s each on 4 vCPUs (AMD EPYC)."]}